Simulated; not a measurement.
{"series": "Adsorption of OHx on fluorinated monoclinic HfO₂(-111), with 18.3 F per nm²", "what_changes": "the number of H", "about": "These values are gathered from the members' own records, and the series may have further members that aren't given here. A pair of members is compared in the methods that have both. The methods disagree on it if two put it in opposite orders, each by more than any stated margin, and it's otherwise too close to tell if one is within that margin. Signs are counted likewise. A percentage is null where the mean size is within the margin. Agreement between methods doesn't show that they're right.", "quantities": [{"quantity": "adsorption energy, in eV", "methods_and_checks": ["Plane-wave PAW DFT, with one adsorbate in a periodic slab's cell. A learned potential proposed the poses, r²SCAN+rVV10 relaxed the best, and the other functionals took its lowest structure, which they relaxed again on metals and left as it was elsewhere, so another form may be lower in them. Each value is for the lowest structure found in which the adsorbate stays whole, counted from the clean slab and the free adsorbate, and is negative for binding. A member that reacted in every start, or in effect in its lowest structure, is missing. Reactions weren't searched for and no barrier was calculated, so a member with no remark on a lower product may be only metastable too. Members can also differ in their cell, as each one's coverage shows, and unlike surfaces in their slab's thickness and in how fully they're ended."], "members": [{"member": "O", "note": "0.8 per nm²; O bonded to the surface's Hf at 2.23 Å, with 2 Hf–O and 2 Hf–F bonds of the slab opened, reaching below the outermost atoms; counted from a metastable form of the clean slab; its class is unchecked against measurements", "r²SCAN+rVV10": -1.65, "rev-vdW-DF2": -2.04, "RPBE-D3": -1.68, "HSE06-D3": -1.39, "ωB97M-V": -1.55}, {"member": "OH", "note": "0.8 per nm²; O bonded to the surface's Hf at 2.07 Å, with 3 Hf–O and 2 Hf–F bonds of the slab opened, reaching below the outermost atoms; counted from a metastable form of the clean slab; its class is unchecked against measurements", "r²SCAN+rVV10": -0.9, "rev-vdW-DF2": -1.2, "RPBE-D3": -1.17, "HSE06-D3": -0.7, "ωB97M-V": -0.61}, {"member": "H2O", "note": "0.8 per nm²; O bonded to the surface's Hf at 2.27 Å, hydrogen-bonded, with 1 Hf–F bond of the slab opened; counted from a metastable form of the clean slab; its class is unchecked against measurements", "r²SCAN+rVV10": -1.18, "rev-vdW-DF2": -0.97, "RPBE-D3": -0.72, "HSE06-D3": -1.12, "ωB97M-V": -1.15}], "agreement": {"margin": 0.05, "all methods": {"on_each_member's_sign": {"agree": 3, "disagree": 0}, "on_each_pair's_order": {"agree": 2, "disagree": 1}}, "rev-vdW-DF2 against r²SCAN+rVV10": {"on_each_member's_sign": {"agree": 3, "disagree": 0}, "on_each_pair's_order": {"agree": 2, "disagree": 1}, "mean_difference": -0.16, "mean_absolute_difference_as_percent_of_the_mean_size": 24.1, "mean_absolute_difference_in_changes_between_members_as_percent_of_their_mean_size": 80.0}, "RPBE-D3 against r²SCAN+rVV10": {"on_each_member's_sign": {"agree": 3, "disagree": 0}, "on_each_pair's_order": {"agree": 2, "disagree": 1}, "mean_difference": 0.0533, "mean_absolute_difference_as_percent_of_the_mean_size": 20.4, "mean_absolute_difference_in_changes_between_members_as_percent_of_their_mean_size": 97.3}, "HSE06-D3 against r²SCAN+rVV10": {"on_each_member's_sign": {"agree": 3, "disagree": 0}, "on_each_pair's_order": {"agree": 3, "disagree": 0}, "mean_difference": 0.173, "mean_absolute_difference_as_percent_of_the_mean_size": 13.9, "mean_absolute_difference_in_changes_between_members_as_percent_of_their_mean_size": 26.7}, "ωB97M-V against r²SCAN+rVV10": {"on_each_member's_sign": {"agree": 3, "disagree": 0}, "on_each_pair's_order": {"agree": 3, "disagree": 0}, "mean_difference": 0.14, "mean_absolute_difference_as_percent_of_the_mean_size": 11.3, "mean_absolute_difference_in_changes_between_members_as_percent_of_their_mean_size": 34.7}}}]}